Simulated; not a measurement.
{"series": "Ordered monolayers: R = biphenyl-4-yl; bare Ni(111); 3.85 molecules per nm²", "what_changes": "the head", "about": "These values are gathered from the members' own records, and the series may have further members that aren't given here. A pair of members is compared in the methods that have both. The methods disagree on it if two put it in opposite orders, each by more than any stated margin, and it's otherwise too close to tell if one is within that margin. Signs are counted likewise. A percentage is null where the mean size is within the margin. Agreement between methods doesn't show that they're right.", "quantities": [{"quantity": "the energy of the equation, per molecule, in eV", "methods_and_checks": ["Plane-wave PAW DFT in VASP 6.6.1, at 0 K with no vibrations. rev-vdW-DF2 relaxed the structures, and r²SCAN+rVV10, optB88-vdW and BEEF-vdW are single points on those. These calculations missed our marks against measured monolayers, as their changes of work function are off by 69 to 87%, mostly too negative, and their energies are unchecked. A second, harder search of 55 random layers found a packing over 0.1 eV lower for 3 of them, by up to 0.3 eV (16%). It moved their changes of work function, which depend strongly on the packing, by about 0.14 eV (12%) on average, and by up to 1.6 eV."], "members": [{"member": "R–COOH → RCOO* + ½ H₂", "rev-vdW-DF2": -1.52, "r²SCAN+rVV10": -1.87, "optB88-vdW": -1.89, "BEEF-vdW": -1.17}, {"member": "R–PO(OH)₂ → RPO₃H* + ½ H₂", "rev-vdW-DF2": -2.14, "r²SCAN+rVV10": -2.63, "optB88-vdW": -2.52, "BEEF-vdW": -1.51}, {"member": "R–SH → RS* + ½ H₂", "rev-vdW-DF2": -2.32, "r²SCAN+rVV10": -2.5, "optB88-vdW": -2.52, "BEEF-vdW": -1.67}], "agreement": {"margin": 0.1, "all methods": {"on_each_member's_sign": {"agree": 3, "disagree": 0}, "on_each_pair's_order": {"agree": 2, "disagree": 1}}, "r²SCAN+rVV10 against rev-vdW-DF2": {"on_each_member's_sign": {"agree": 3, "disagree": 0}, "on_each_pair's_order": {"agree": 2, "disagree": 1}, "mean_difference": -0.34, "mean_absolute_difference_as_percent_of_the_mean_size": 17.1, "mean_absolute_difference_in_changes_between_members_as_percent_of_their_mean_size": 38.7}, "optB88-vdW against rev-vdW-DF2": {"on_each_member's_sign": {"agree": 3, "disagree": 0}, "on_each_pair's_order": {"agree": 2, "disagree": 0, "too_close_to_tell": 1}, "mean_difference": -0.317, "mean_absolute_difference_as_percent_of_the_mean_size": 15.9, "mean_absolute_difference_in_changes_between_members_as_percent_of_their_mean_size": 22.5}, "BEEF-vdW against rev-vdW-DF2": {"on_each_member's_sign": {"agree": 3, "disagree": 0}, "on_each_pair's_order": {"agree": 3, "disagree": 0}, "mean_difference": 0.543, "mean_absolute_difference_as_percent_of_the_mean_size": 27.3, "mean_absolute_difference_in_changes_between_members_as_percent_of_their_mean_size": 37.5}}}, {"quantity": "the change of work function, in eV", "methods_and_checks": ["Plane-wave PAW DFT in VASP 6.6.1, at 0 K with no vibrations. rev-vdW-DF2 relaxed the structures, and r²SCAN+rVV10, optB88-vdW and BEEF-vdW are single points on those. These calculations missed our marks against measured monolayers, as their changes of work function are off by 69 to 87%, mostly too negative, and their energies are unchecked. A second, harder search of 55 random layers found a packing over 0.1 eV lower for 3 of them, by up to 0.3 eV (16%). It moved their changes of work function, which depend strongly on the packing, by about 0.14 eV (12%) on average, and by up to 1.6 eV."], "members": [{"member": "R–COOH → RCOO* + ½ H₂", "rev-vdW-DF2": -1.52, "r²SCAN+rVV10": -1.47, "optB88-vdW": -1.46, "BEEF-vdW": -1.34}, {"member": "R–PO(OH)₂ → RPO₃H* + ½ H₂", "rev-vdW-DF2": -2.0, "r²SCAN+rVV10": -1.96, "optB88-vdW": -1.95, "BEEF-vdW": -1.83}, {"member": "R–SH → RS* + ½ H₂", "rev-vdW-DF2": -1.49, "r²SCAN+rVV10": -1.38, "optB88-vdW": -1.45, "BEEF-vdW": -1.29}], "agreement": {"margin": 0.3, "all methods": {"on_each_member's_sign": {"agree": 3, "disagree": 0}, "on_each_pair's_order": {"agree": 2, "disagree": 0, "too_close_to_tell": 1}}, "r²SCAN+rVV10 against rev-vdW-DF2": {"on_each_member's_sign": {"agree": 3, "disagree": 0}, "on_each_pair's_order": {"agree": 2, "disagree": 0, "too_close_to_tell": 1}, "mean_difference": 0.0667, "mean_absolute_difference_as_percent_of_the_mean_size": 4.0, "mean_absolute_difference_in_changes_between_members_as_percent_of_their_mean_size": 13.7}, "optB88-vdW against rev-vdW-DF2": {"on_each_member's_sign": {"agree": 3, "disagree": 0}, "on_each_pair's_order": {"agree": 2, "disagree": 0, "too_close_to_tell": 1}, "mean_difference": 0.05, "mean_absolute_difference_as_percent_of_the_mean_size": 3.0, "mean_absolute_difference_in_changes_between_members_as_percent_of_their_mean_size": 3.9}, "BEEF-vdW against rev-vdW-DF2": {"on_each_member's_sign": {"agree": 3, "disagree": 0}, "on_each_pair's_order": {"agree": 2, "disagree": 0, "too_close_to_tell": 1}, "mean_difference": 0.183, "mean_absolute_difference_as_percent_of_the_mean_size": 11.0, "mean_absolute_difference_in_changes_between_members_as_percent_of_their_mean_size": 5.9}}}]}